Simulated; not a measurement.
{"material": "P6₃/mmc BaNiO₃(10-10) on R-3 NaBiO₃(0001)", "family": "junctions of semiconductors and insulators", "design": {"substrate": "NaBiO3", "film": "BaNiO3", "fit": 1}, "method": "One abrupt interface between two stoichiometric slabs in vacuum, at 0 K, with the film strained to the substrate. Indices are on the axes of each space group's standard setting. Each crystal was relaxed beforehand in r²SCAN+rVV10 in VASP. The learned potential PET-MAD ranked its faces and endings, and with D3 chose the arrangement, and but for magnetic metals and some other magnets set the film's thinning and inner displacements and each slab's far face, which DFT holds as they are. r²SCAN+rVV10 in our DFT code (PAW, 480 eV, dipole correction) relaxed up to 6 Å on each side of the interface, and the same atoms of each slab alone, for up to three pairs of endings. The values are those of the pair with the highest work of separation less the cost of its two cuts, which is the potential's less what the bare slabs gain in DFT. Band edges are those of the unstrained bulk crystals in HSE06, plus any spin–orbit shift from r²SCAN in VASP, lined up by the atoms' potentials in each slab's middle, and followed to the interface along any field there.", "check_against_measurements": {"summary": "The valence offsets were compared with published measurements on 103 pairs, whatever face was measured, and the conduction offsets on 40, many of them derived from measured gaps. They were 0.91 and 0.93 eV off (root mean square). Half of the valence offsets were within 0.38 eV, but 19 missed by over 1 eV, and the worst by 3.9 eV. Sorted afterwards, those with a face that is said to be made neutral by a partly filled plane, or with a warning of a field, did no better than predicting no change, and those with a gap of over 6 eV were about 1.2 eV off. The work and the dipole are unchecked. About a fifth of the library was added after this comparison: most of its magnets, ordered alloys and semimetals, every crystal of over 24 atoms, and those with Pr, Nd or a noble gas.", "properties": {"valence offset": {"bar": "missed, with a mean error in a change of 0.92 eV, against a bar of 0.35 and 1.76 for predicting no change", "least_change_taken_as_resolved": "0.95 eV"}, "conduction offset": {"bar": "missed, with a mean error in a change of 0.70 eV, against a bar of 0.35 and 1.42 for predicting no change", "least_change_taken_as_resolved": "0.95 eV"}}}, "known_limit": "Our DFT code often warns that a k-mesh, which is shifted off Γ, lacks the crystal's symmetry. For 107 bulk crystals with that warning, the HSE06 gaps were within 0.1 eV of VASP's. Its effect on the slabs is untested.", "warnings": ["Nothing tests how far the two crystals would react in time, or whether this interface could be grown. Other faces, endings or oxygen contents can give very different values."], "caution": "Some of these results are doubtful; see the notes after them.", "substrate": {"formula": "NaBiO3", "space_group": "R-3", "lattice_lengths_A": [5.579, 5.579, 15.631], "face": "(0001)", "cells_in_the_ending": 1, "outer_planes_before_relaxing": "Na, O₃ at 1.0 Å, Bi at 2.0 Å, Bi at 2.4 Å", "on_the_relaxed_bare_face": "each element's outermost atom lies at a depth of 0.0 Å for Na, 0.7 Å for O and 1.8 Å for Bi", "hse06_gap_eV": 2.64, "r2scan_rvv10_gap_without_spin_orbit_coupling_eV": 1.68, "spin_orbit_coupling_included": true, "bare_ionisation_energy_eV": 6.86, "bare_electron_affinity_eV": 4.23}, "film": {"formula": "BaNiO3", "space_group": "P6_3/mmc", "lattice_lengths_A": [5.616, 5.616, 4.764], "face": "(10-10)", "cells_in_the_ending": 1, "outer_planes_before_relaxing": "BaO, O₂ at 0.9 Å, Ni₂ at 1.6 Å, O₂ at 2.3 Å", "on_the_relaxed_bare_face": "each element's outermost atom lies at a depth of 0.0 Å for O, 0.0 Å for Ba and 1.4 Å for Ni", "note": "The lattice lengths are the unstrained crystal's, and the bare levels the strained film's.", "hse06_gap_eV": 3.2, "r2scan_rvv10_gap_without_spin_orbit_coupling_eV": 1.62, "spin_orbit_coupling_included": true, "bare_ionisation_energy_eV": 5.29, "bare_electron_affinity_eV": 2.09}, "fit": "2 cells of BaNiO₃(10-10) on 2 of NaBiO₃(0001), with [1-210] along [1-210], in 53.9 Å² and 180 atoms; the film is strained by +1.4% and −0.7% in the plane and +0.2% along its normal", "values": {"valence_offset_eV": 1.22, "conduction_offset_eV": 1.78, "work_of_separation_J_per_m2": 0.95, "shortest_distance_across_A": 2.21, "interface_dipole_eV": -0.36, "alignment": "staggered (type II), with the lower conduction edge in NaBiO₃ and the higher valence edge in BaNiO₃"}, "standard_errors": {}, "definitions": {"valence_offset_eV": "The film's valence edge less the substrate's.", "conduction_offset_eV": "The film's conduction edge less the substrate's.", "work_of_separation_J_per_m2": "The energy to part the interface into two relaxed slabs, with the film still strained.", "shortest_distance_across_A": "The shortest distance between an atom of the substrate and one of the film.", "interface_dipole_eV": "How far joining raises the film's levels against the substrate's, from where a common vacuum level puts them."}, "search": ["the learned potential PET-MAD, with D3's dispersion, relaxed 32 placings, and has a work of separation of 1.06 J/m² for this one", "NaBiO₃ ends, before relaxing and in one cell of its face, in Na, O₃ at 1.0 Å, Bi at 2.0 Å, Bi at 2.4 Å", "BaNiO₃ ends, before relaxing and in one cell of its face, in BaO, O₂ at 0.9 Å, Ni₂ at 1.6 Å, O₂ at 2.3 Å"], "other_endings": [], "bonding": "shortest distance across 2.21 Å (O–Na, the film's atom first); contacts within 1.17 times their covalent radii and 0.7 Å of both atoms' shortest: O–Na 11.1 per nm² at 2.21–2.63 Å, Ni–Na 3.7 per nm² at 2.78–2.97 Å, Ba–O 7.4 per nm² at 2.79–3.09 Å", "structure": {"cell_A": [[5.579, 0.0, 0.0], [0.0, 9.663, 0.0], [0.0, 0.0, 57.6]], "symbols": "Na O O O Bi Bi O O O Na Na O O O Bi Bi O O O Na Na O O O Bi Bi O O O Na Na O O O Bi Bi O O O Na Na O O O Bi Bi O O O Na Na O O O Bi Bi O O O Na Na O O O Bi Bi O O O Na Na O O O Bi Bi O O O Na Ba O O O Ni Ni O O O Ba Ba O O O Ni Ni O O O Ba Ba O O O Ni Ni O O O Ba Ba O O O Ni Ni O O O Ba Ba O O O Ni Ni O O O Ba Ba O O O Ni Ni O O O Ba Ba O O O Ni Ni O O O Ba Ba O O O Ni Ni O O O Ba Ba O O O Ni Ni O O O Ba Ba O O O Ni Ni O O O Ba", "substrate_atoms": 80, "positions_from_the_learned_potential_A": [[2.79, 4.83, 6.87], [3.81, 2.98, 7.6], [1.09, 1.81, 7.6], [3.47, 0.04, 7.6], [0.0, 3.22, 8.69], [2.79, 1.61, 8.86], [4.57, 1.85, 9.97], [1.69, 3.04, 9.97], [4.9, 4.78, 9.97], [5.58, 9.66, 10.99], [5.58, 3.22, 11.86], [0.97, 1.36, 12.85], [3.92, 0.16, 12.85], [3.48, 3.31, 12.85], [2.79, 1.61, 13.86], [0.0, 0.0, 14.21], [1.82, 0.25, 15.22], [4.45, 1.45, 15.22], [2.1, 3.13, 15.22], [0.0, 3.22, 16.21], [2.79, 1.61, 17.07], [0.97, 4.58, 18.06], [3.92, 3.38, 18.06], [0.69, 1.7, 18.06], [0.0, 0.0, 19.07], [0.0, 3.22, 19.42], [1.82, 3.47, 20.43], [4.45, 4.67, 20.43], [4.89, 1.52, 20.43], [2.79, 1.61, 21.37], [2.8, 4.82, 22.3], [3.85, 2.97, 23.31], [1.12, 1.81, 23.34], [3.47, 0.08, 23.27], [0.03, 3.25, 24.43], [2.83, 1.62, 24.57], [4.57, 1.88, 25.73], [1.76, 3.05, 25.7], [4.87, 4.82, 25.67], [0.27, 0.16, 26.82], [5.58, 9.66, 6.87], [1.02, 7.81, 7.6], [3.88, 6.64, 7.6], [0.68, 4.87, 7.6], [2.79, 8.05, 8.69], [0.0, 6.44, 8.86], [1.78, 6.68, 9.97], [4.48, 7.87, 9.97], [2.11, 9.61, 9.97], [2.79, 4.83, 10.99], [2.79, 8.05, 11.86], [3.76, 6.19, 12.85], [1.13, 5.0, 12.85], [0.69, 8.14, 12.85], [5.58, 6.44, 13.86], [2.79, 4.83, 14.21], [4.61, 5.08, 15.22], [1.66, 6.28, 15.22], [4.89, 7.96, 15.22], [2.79, 8.05, 16.21], [5.58, 6.44, 17.07], [3.76, 9.41, 18.06], [1.13, 8.22, 18.06], [3.48, 6.53, 18.06], [2.79, 4.83, 19.07], [2.79, 8.05, 19.42], [4.61, 8.31, 20.43], [1.66, 9.5, 20.43], [2.1, 6.35, 20.43], [5.58, 6.44, 21.36], [0.0, 0.04, 22.27], [1.0, 7.84, 23.29], [3.9, 6.65, 23.28], [0.69, 4.91, 23.31], [2.79, 8.07, 24.35], [5.57, 6.48, 24.56], [1.78, 6.72, 25.68], [4.5, 7.92, 25.65], [2.22, 9.62, 25.72], [0.96, 5.0, 27.11], [3.36, 0.49, 50.73], [0.56, 0.5, 50.73], [4.88, 7.74, 50.0], [1.83, 7.74, 50.0], [0.56, 8.95, 49.32], [0.56, 6.54, 49.32], [1.81, 0.5, 48.59], [4.89, 0.49, 48.59], [0.56, 7.74, 47.87], [3.35, 7.74, 47.62], [0.56, 0.5, 46.02], [3.35, 0.5, 45.83], [2.11, 7.74, 45.12], [4.59, 7.76, 45.12], [3.35, 8.96, 44.4], [3.35, 6.54, 44.4], [4.59, 0.51, 43.68], [2.11, 0.49, 43.67], [3.35, 7.75, 42.96], [0.56, 7.75, 42.77], [3.35, 0.5, 41.15], [0.56, 0.5, 40.96], [4.9, 7.74, 40.25], [1.8, 7.76, 40.25], [0.56, 8.96, 39.53], [0.56, 6.54, 39.52], [1.8, 0.51, 38.8], [4.9, 0.49, 38.8], [0.56, 7.75, 38.09], [3.35, 7.75, 37.9], [0.56, 0.5, 36.28], [3.35, 0.5, 36.09], [2.11, 7.74, 35.38], [4.59, 7.76, 35.37], [3.35, 8.96, 34.65], [3.35, 6.54, 34.65], [4.59, 0.51, 33.93], [2.11, 0.49, 33.93], [3.35, 7.75, 33.22], [0.56, 7.77, 33.0], [3.34, 0.52, 31.37], [0.54, 0.62, 31.18], [4.87, 7.85, 30.45], [1.78, 7.88, 30.47], [0.54, 9.07, 29.74], [0.56, 6.66, 29.76], [1.78, 0.6, 29.02], [4.89, 0.63, 29.0], [0.54, 7.86, 28.34], [3.28, 7.72, 28.09], [3.36, 5.33, 50.73], [0.56, 5.33, 50.73], [4.88, 2.91, 50.0], [1.83, 2.91, 50.0], [0.56, 4.11, 49.32], [0.56, 1.71, 49.32], [1.81, 5.33, 48.59], [4.89, 5.33, 48.59], [0.56, 2.91, 47.87], [3.35, 2.91, 47.62], [0.56, 5.33, 46.02], [3.35, 5.33, 45.83], [2.11, 2.91, 45.12], [4.59, 2.92, 45.12], [3.35, 4.12, 44.4], [3.35, 1.71, 44.4], [4.59, 5.34, 43.68], [2.11, 5.32, 43.67], [3.35, 2.91, 42.96], [0.56, 2.92, 42.77], [3.35, 5.33, 41.15], [0.56, 5.33, 40.96], [4.9, 2.91, 40.25], [1.8, 2.92, 40.25], [0.56, 4.12, 39.53], [0.56, 1.71, 39.52], [1.8, 5.34, 38.8], [4.9, 5.32, 38.8], [0.56, 2.91, 38.09], [3.35, 2.92, 37.9], [0.56, 5.33, 36.28], [3.35, 5.33, 36.09], [2.11, 2.91, 35.38], [4.59, 2.92, 35.37], [3.35, 4.12, 34.65], [3.35, 1.71, 34.65], [4.59, 5.34, 33.93], [2.11, 5.32, 33.93], [3.35, 2.91, 33.22], [0.56, 2.91, 33.01], [3.37, 5.34, 31.4], [0.57, 5.46, 31.22], [4.91, 3.04, 30.47], [1.82, 3.0, 30.49], [0.59, 4.24, 29.79], [0.57, 1.82, 29.74], [1.86, 5.46, 29.1], [4.95, 5.42, 29.03], [0.61, 3.06, 28.37], [3.43, 2.9, 28.08]], "relaxed_positions_A": [[2.79, 4.83, 6.87], [3.81, 2.98, 7.6], [1.09, 1.81, 7.6], [3.47, 0.04, 7.6], [0.0, 3.22, 8.69], [2.79, 1.61, 8.86], [4.57, 1.85, 9.97], [1.69, 3.04, 9.97], [4.9, 4.78, 9.97], [5.58, 9.66, 10.99], [5.58, 3.22, 11.86], [0.97, 1.36, 12.85], [3.92, 0.16, 12.85], [3.48, 3.31, 12.85], [2.79, 1.61, 13.86], [0.0, 0.0, 14.21], [1.82, 0.25, 15.22], [4.45, 1.45, 15.22], [2.1, 3.13, 15.22], [0.0, 3.22, 16.21], [2.79, 1.61, 17.07], [0.97, 4.58, 18.06], [3.92, 3.38, 18.06], [0.69, 1.7, 18.06], [0.0, 0.0, 19.07], [0.0, 3.22, 19.42], [1.82, 3.47, 20.43], [4.45, 4.67, 20.43], [4.89, 1.52, 20.43], [2.79, 1.61, 21.4], [2.8, 4.83, 22.33], [3.84, 2.96, 23.3], [1.11, 1.82, 23.33], [3.45, 0.08, 23.28], [0.02, 3.25, 24.43], [2.82, 1.63, 24.58], [4.56, 1.88, 25.73], [1.75, 3.06, 25.69], [4.87, 4.82, 25.66], [0.28, 0.2, 26.89], [5.58, 9.66, 6.87], [1.02, 7.81, 7.6], [3.88, 6.64, 7.6], [0.68, 4.87, 7.6], [2.79, 8.05, 8.69], [0.0, 6.44, 8.86], [1.78, 6.68, 9.97], [4.48, 7.87, 9.97], [2.11, 9.61, 9.97], [2.79, 4.83, 10.99], [2.79, 8.05, 11.86], [3.76, 6.19, 12.85], [1.13, 5.0, 12.85], [0.69, 8.14, 12.85], [5.58, 6.44, 13.86], [2.79, 4.83, 14.21], [4.61, 5.08, 15.22], [1.66, 6.28, 15.22], [4.89, 7.96, 15.22], [2.79, 8.05, 16.21], [5.58, 6.44, 17.07], [3.76, 9.41, 18.06], [1.13, 8.22, 18.06], [3.48, 6.53, 18.06], [2.79, 4.83, 19.07], [2.79, 8.05, 19.42], [4.61, 8.31, 20.43], [1.66, 9.5, 20.43], [2.1, 6.35, 20.43], [5.58, 6.44, 21.39], [-0.01, 0.03, 22.3], [1.0, 7.84, 23.28], [3.9, 6.67, 23.27], [0.67, 4.91, 23.3], [2.78, 8.07, 24.37], [5.57, 6.48, 24.56], [1.77, 6.7, 25.67], [4.49, 7.92, 25.65], [2.19, 9.63, 25.71], [0.93, 5.01, 27.15], [3.36, 0.46, 50.71], [0.57, 0.46, 50.71], [4.88, 7.71, 49.98], [1.83, 7.71, 49.98], [0.57, 8.91, 49.3], [0.57, 6.51, 49.3], [1.82, 0.46, 48.57], [4.9, 0.46, 48.57], [0.57, 7.71, 47.84], [3.36, 7.71, 47.6], [0.57, 0.46, 46.0], [3.36, 0.46, 45.81], [2.12, 7.7, 45.1], [4.59, 7.72, 45.1], [3.36, 8.92, 44.38], [3.36, 6.5, 44.37], [4.59, 0.47, 43.65], [2.12, 0.46, 43.65], [3.35, 7.71, 42.94], [0.57, 7.71, 42.75], [3.36, 0.46, 41.13], [0.57, 0.46, 40.94], [4.91, 7.7, 40.23], [1.8, 7.72, 40.22], [0.57, 8.92, 39.5], [0.57, 6.5, 39.5], [1.8, 0.47, 38.78], [4.91, 0.46, 38.78], [0.56, 7.71, 38.07], [3.36, 7.71, 37.88], [0.57, 0.46, 36.26], [3.36, 0.46, 36.07], [2.12, 7.7, 35.35], [4.59, 7.72, 35.35], [3.36, 8.92, 34.63], [3.36, 6.5, 34.63], [4.59, 0.47, 33.91], [2.12, 0.46, 33.91], [3.35, 7.71, 33.2], [0.56, 7.74, 33.0], [3.34, 0.5, 31.38], [0.54, 0.61, 31.18], [4.88, 7.84, 30.45], [1.78, 7.88, 30.47], [0.54, 9.06, 29.74], [0.56, 6.65, 29.76], [1.78, 0.6, 29.02], [4.88, 0.62, 29.02], [0.54, 7.86, 28.34], [3.3, 7.73, 28.16], [3.36, 5.29, 50.71], [0.57, 5.29, 50.71], [4.88, 2.87, 49.98], [1.83, 2.88, 49.98], [0.57, 4.08, 49.3], [0.57, 1.67, 49.3], [1.82, 5.29, 48.57], [4.9, 5.29, 48.57], [0.57, 2.87, 47.84], [3.36, 2.87, 47.6], [0.57, 5.29, 46.0], [3.36, 5.3, 45.81], [2.12, 2.87, 45.1], [4.59, 2.89, 45.1], [3.36, 4.09, 44.38], [3.36, 1.67, 44.37], [4.59, 5.3, 43.65], [2.12, 5.29, 43.65], [3.35, 2.88, 42.94], [0.57, 2.88, 42.75], [3.36, 5.29, 41.13], [0.57, 5.3, 40.94], [4.91, 2.87, 40.23], [1.8, 2.89, 40.22], [0.57, 4.09, 39.5], [0.57, 1.67, 39.5], [1.8, 5.3, 38.78], [4.91, 5.29, 38.78], [0.56, 2.88, 38.07], [3.36, 2.88, 37.88], [0.57, 5.29, 36.26], [3.36, 5.3, 36.07], [2.12, 2.87, 35.35], [4.59, 2.89, 35.35], [3.36, 4.09, 34.63], [3.36, 1.67, 34.63], [4.59, 5.3, 33.91], [2.12, 5.29, 33.91], [3.35, 2.88, 33.2], [0.57, 2.89, 33.01], [3.37, 5.33, 31.41], [0.57, 5.46, 31.22], [4.92, 3.03, 30.47], [1.82, 2.99, 30.49], [0.59, 4.23, 29.79], [0.57, 1.81, 29.75], [1.86, 5.45, 29.11], [4.95, 5.42, 29.04], [0.6, 3.05, 28.37], [3.42, 2.89, 28.17]], "largest_force_eV_per_A": 0.02}, "notes_on_the_results": {"warnings": ["The joined cell has rearranged, moving an atom of Na in NaBiO₃ by 1.9 Å, and another search could end elsewhere."]}, "run_times": ["structure search with the learned potential PET-MAD and D3 (180 atoms): 285 s on 16 vCPUs (Intel Xeon).", "r²SCAN+rVV10 potentials and edges of a bulk crystal in our DFT code, 2 runs (10 atoms): 5 to 9 s each on 16 vCPUs (AMD EPYC).", "HSE06 band edges of a bulk crystal in our DFT code, 2 runs (10 atoms): 9 s each on 16 vCPUs (AMD EPYC).", "r²SCAN+rVV10 relaxation of a slab in our DFT code, 3 runs (80 to 180 atoms): 47 to 779 s each on 16 vCPUs (AMD EPYC).", "r²SCAN+rVV10 single point of a slab in our DFT code, 3 runs (80 to 180 atoms): 21 to 305 s each on 16 vCPUs (AMD EPYC)."]}